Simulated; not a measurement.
{"property": "segregation of a dopant, solute or vacancy to a planar fault", "host": "Al3Sc", "host_structure": "L1₂", "fault": "antiphase boundary on (1 1 1), with a shift of 1/2[1 -1 0]", "guest": "Hf on a site of Al", "series": ["Guests on sites of Al at the antiphase boundary on (1 1 1), with a shift of 1/2[1 -1 0] in L1₂ Al3Sc"], "definition": "A segregation energy is that of the cell with the guest at a site, less that with it at the reference, 10.6 Å from the fault's middle. A negative one means that the fault binds the guest.", "method": "r²SCAN in our DFT code, with plane waves and PAW, in a fixed periodic cell of 120 sites, in which the faults lie 24 Å apart and the guest 10.0 Å from its images. The learned potential PET-MAD, which knows no charge, relaxed 15 starts, with the guest or its neighbours pushed off each site. r²SCAN relaxed every atom, from each ideal site, keeping each start's symmetry. The plane waves faded out smoothly about a cutoff of 330 eV, with Gaussian smearing of 0.2 eV, and energies are taken to zero width. It was relaxed on 3×3×1 k-points, and its energy is on 7×7×2. Our DFT code's search for lower electronic states ran on each final structure, on the coarser mesh, and included magnetic ones. PBEsol and RPBE repeated the main sites as single points on r²SCAN's structures, at 300 and 300 eV. The structures were scaled by 0.996 for PBEsol and 1.013 for RPBE, which brings the pure host to that functional's own volume. As one of a random few per cent, r²SCAN's single points were repeated in VASP 6.6.1, at 520 eV and from our DFT code's moments, on the coarser mesh and with our DFT code's change to the finer one added. There is no spin–orbit coupling, and no vibration or temperature. Neighbours are listed out to 3.53 Å, or to 1.22 times the nearest one's distance if that is more.", "known_errors": "These segregation energies haven't been checked against measurements. Wider or longer cells, or denser k-meshes, moved the energies of ten substitutional solutes in nonmagnetic elemental metals by 0.005 eV (5%) on average, and at most by 0.02. Larger cells weren't tried in compounds. A search with three times the starts and no symmetry changed one of 13 cases drawn at random, none of them an interstitial, by over 0.01 eV. That was Ni in TiN, by 0.06, which can leave its site in several directions. A metal's expansion is an estimate, corrected by the finer mesh's stress and a guessed stiffness, and can differ by 0.05 Å from its relaxed structure's.", "segregation_energy_on_the_site_nearest_the_fault's_middle_eV": {"r2SCAN": -0.37, "PBEsol": -0.334, "RPBE": -0.322, "r2SCAN in VASP": -0.371}, "agreement": "The methods agree on the sign. They span 0.049, or 14% of their mean size.", "lowest_site_near_the_fault": {"height_ang": -1.1, "segregation_energy_eV": {"r2SCAN": -1.67, "PBEsol": -1.52, "RPBE": -1.437, "r2SCAN in VASP": -1.675}}, "sites": [{"height_ang": -1.05, "segregation_energy_eV": {"r2SCAN": -0.37, "PBEsol": -0.334, "RPBE": -0.322, "r2SCAN in VASP": -0.371}, "r2SCAN": {"without_the_guest": {"neighbours_ang": "1 Al at 2.796, 2 Al at 2.881, 1 Sc at 2.891, 2 Al at 2.899, 1 Sc at 2.902, 1 Al at 2.921, 1 Al at 2.966, 1 Sc at 2.985, 1 Al at 2.991, 1 Sc at 3.035", "bader_charge_e": -0.46}, "neighbours_ang": "1 Al at 2.835, 1 Al at 2.876, 1 Al at 2.903, 2 Al at 2.909, 1 Sc at 2.936, 1 Al at 2.944, 1 Sc at 2.962, 1 Al at 2.985, 1 Al at 3.007, 1 Sc at 3.023, 1 Sc at 3.047", "move_off_the_site_ang": 0.07, "bader_charge_e": 0.34, "segregation_on_the_coarser_mesh_eV": -0.398}}, {"height_ang": -1.1, "segregation_energy_eV": {"r2SCAN": -1.67, "PBEsol": -1.52, "RPBE": -1.437, "r2SCAN in VASP": -1.675}, "r2SCAN": {"without_the_guest": {"neighbours_ang": "1 Al at 2.868, 2 Al at 2.882, 2 Sc at 2.894, 2 Al at 2.898, 2 Al at 2.921, 1 Sc at 2.928, 2 Al at 2.945", "bader_charge_e": -0.26}, "neighbours_ang": "1 Al at 2.793, 2 Al at 2.806, 2 Al at 2.900, 2 Al at 2.905, 2 Sc at 2.993, 2 Al at 3.074, 1 Sc at 3.126", "move_off_the_site_ang": 0.23, "bader_charge_e": 0.51, "segregation_on_the_coarser_mesh_eV": -1.716}}, {"height_ang": -3.53, "segregation_energy_eV": {"r2SCAN": -0.073}, "r2SCAN": {"without_the_guest": {"neighbours_ang": "1 Sc at 2.831, 1 Al at 2.871, 1 Al at 2.881, 2 Sc at 2.888, 1 Sc at 2.891, 2 Al at 2.897, 2 Al at 2.907, 1 Al at 2.945, 1 Al at 2.966", "bader_charge_e": -0.44}, "neighbours_ang": "1 Al at 2.828, 1 Al at 2.846, 1 Al at 2.872, 1 Al at 2.879, 1 Sc at 2.927, 1 Sc at 2.949, 1 Al at 2.977, 1 Sc at 2.983, 2 Al at 2.998, 1 Al at 3.021, 1 Sc at 3.028", "move_off_the_site_ang": 0.23, "bader_charge_e": 0.34, "segregation_on_the_coarser_mesh_eV": -0.068}}, {"height_ang": -10.62, "segregation_energy_eV": {"r2SCAN": 0.008}, "r2SCAN": {"without_the_guest": {"neighbours_ang": "1 Sc at 2.883, 6 Al at 2.891, 3 Sc at 2.890, 2 Al at 2.895", "bader_charge_e": -0.42}, "neighbours_ang": "2 Al at 2.878, 4 Al at 2.886, 2 Al at 2.891, 2 Sc at 2.970, 1 Sc at 2.978, 1 Sc at 2.986", "move_off_the_site_ang": 0.01, "bader_charge_e": 0.38, "segregation_on_the_coarser_mesh_eV": -0.009}}, {"height_ang": -10.63, "role": "the reference", "stands_at_eV": 0.0, "r2SCAN": {"without_the_guest": {"neighbours_ang": "1 Sc at 2.883, 5 Al at 2.890, 3 Sc at 2.890, 3 Al at 2.896", "bader_charge_e": -0.42}, "neighbours_ang": "3 Al at 2.879, 2 Al at 2.885, 3 Al at 2.891, 2 Sc at 2.971, 1 Sc at 2.980, 1 Sc at 2.985", "move_off_the_site_ang": 0.01, "bader_charge_e": 0.38}}], "relaxation_volume_at_the_reference_from_the_cell's_pressure_r2SCAN_ang3": 11.2, "clean_fault_r2SCAN": {"energy_mJ_per_m2": 603, "expansion_along_the_normal_ang": 0.19, "volume_for_each_site_ang3": 17.22}, "perfect_crystal_r2SCAN": {"space_group": "Pm-3m (221)", "unstrained_cell_to_which_the_indices_refer": {"a_ang": 4.087, "b_ang": 4.087, "c_ang": 4.087, "alpha": 90.0, "beta": 90.0, "gamma": 90.0}, "bulk_modulus_at_fixed_shape_and_sites_GPa": 94}, "structures_r2SCAN": {"about": "The atoms are those nearest the guest, in Å from it, with z along the fault's normal.", "cell_ang": [[8.669, -5.005, 0.0], [0.0, 10.01, 0.0], [-1.324, -0.765, 23.814]], "at_a_height_of_-1.05_ang": ["Hf 0.000 0.000 0.000", "Al -1.381 -0.856 2.323", "Al -1.400 2.512 -0.051", "Al -2.900 -0.079 -0.103", "Al 2.907 -0.041 -0.105", "Al 1.532 -0.858 2.321", "Sc 1.498 2.513 -0.237", "Al 1.484 -2.542 -0.020", "Sc -1.440 -2.580 -0.211", "Al 1.444 0.767 -2.498", "Al 0.028 -1.695 -2.483", "Sc 0.086 1.688 2.507", "Sc -1.473 0.803 -2.544", "Al -2.777 1.655 2.247", "Al 0.100 -3.322 2.280", "Al 2.952 1.646 2.265", "Al -0.003 3.287 -2.521", "Al 2.886 -1.716 -2.514", "Al -2.885 -1.721 -2.516", "Al -4.232 -0.864 2.347", "Sc -4.305 2.462 -0.249", "Al -1.367 4.187 2.298", "Al 0.023 4.975 -0.080", "Al -1.338 0.804 4.774", "Sc -2.822 -3.364 2.490", "Al -2.869 3.307 -2.520", "Al 2.912 3.277 -2.531", "Al 1.563 0.805 4.757", "Sc 0.114 -1.698 4.790", "Sc 4.358 0.783 -2.522"], "at_the_reference": ["Hf 0.000 0.000 0.000", "Al -1.429 2.497 -0.010", "Al -2.879 -0.012 -0.007", "Al 1.437 -2.497 0.005", "Al 2.883 0.004 0.004", "Al 0.015 1.658 2.363", "Al 1.443 0.830 -2.363", "Al 0.001 -1.665 -2.362", "Al -1.433 -0.843 2.366", "Sc 1.490 2.570 -0.003", "Sc -1.479 -2.577 -0.004", "Sc 1.494 -0.865 2.429", "Sc -1.485 0.856 -2.444", "Al -2.868 1.652 2.359", "Al 2.874 -1.657 -2.359", "Al 0.009 3.322 -2.374", "Al -2.872 -1.670 -2.374", "Al 2.878 1.664 2.376", "Al -0.003 -3.330 2.375", "Sc -4.330 2.499 -0.004", "Al 0.006 5.002 -0.001", "Sc -1.442 4.182 2.360", "Al -2.887 -3.337 2.384", "Al -2.894 3.345 -2.373", "Sc -4.348 -0.847 2.362", "Al 2.901 3.329 -2.387", "Al 2.907 -3.350 2.370", "Sc 1.452 -4.193 -2.374", "Al 1.440 0.840 4.748", "Sc 1.463 -0.841 -4.742"]}, "run_times": ["r²SCAN relaxation of the perfect crystal, in our DFT code (4 atoms): 14 s on 8 vCPUs (AMD EPYC).", "a search of a boundary's structures on the learned potential PET-MAD (40 atoms): 36 s on 16 vCPUs (Intel Xeon).", "r²SCAN relaxation of a fault, with single points of it and of the perfect crystal, in our DFT code (40 atoms): 307 s on 16 vCPUs (AMD EPYC).", "a search of a guest's sites and forms on the learned potential PET-MAD (120 atoms): 53 s on 16 vCPUs (AMD EPYC).", "r²SCAN runs of the wide cell without a guest, in our DFT code, 2 runs (120 atoms): 97 to 313 s each on 16 vCPUs (AMD EPYC 9755, Intel Xeon).", "r²SCAN relaxation and single point of a guest at one site, in our DFT code, 5 runs (120 atoms): 517 to 826 s each on 16 vCPUs (Intel Xeon 6975P-C, Intel Xeon Platinum 8488C).", "PBEsol search for the perfect crystal's volume, in our DFT code (4 atoms): 5 s on 8 vCPUs (AMD EPYC).", "PBEsol single points on r²SCAN's structures, in our DFT code, 3 runs (120 atoms): 197 to 576 s each on 16 vCPUs (AMD EPYC, Intel Xeon).", "RPBE search for the perfect crystal's volume, in our DFT code (4 atoms): 6 s on 8 vCPUs (AMD EPYC).", "RPBE single points on r²SCAN's structures, in our DFT code, 3 runs (120 atoms): 258 to 1,061 s each on 16 vCPUs (Intel Xeon, Intel Xeon 6975P-C)."]}